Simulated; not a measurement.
{"material": "P2/c InTaO₄(010) on Pmc2₁ ScAlN₂(010) [wurtzite (10-10)]", "family": "junctions of semiconductors and insulators", "design": {"substrate": "ScAlN2", "film": "InTaO4", "fit": 1}, "method": "One abrupt interface between two stoichiometric slabs in vacuum, at 0 K, with the film strained to the substrate. Indices are on the axes of each space group's standard setting. Each crystal was relaxed beforehand in r²SCAN+rVV10 in VASP. The learned potential PET-MAD ranked its faces and endings, and with D3 chose the arrangement, and but for magnetic metals and some other magnets set the film's thinning and inner displacements and each slab's far face, which DFT holds as they are. r²SCAN+rVV10 in our DFT code (PAW, 480 eV, dipole correction) relaxed up to 6 Å on each side of the interface, and the same atoms of each slab alone, for up to three pairs of endings. The values are those of the pair with the highest work of separation less the cost of its two cuts, which is the potential's less what the bare slabs gain in DFT. Band edges are those of the unstrained bulk crystals in HSE06, plus any spin–orbit shift from r²SCAN in VASP, lined up by the atoms' potentials in each slab's middle, and followed to the interface along any field there.", "check_against_measurements": {"summary": "The valence offsets were compared with published measurements on 103 pairs, whatever face was measured, and the conduction offsets on 40, many of them derived from measured gaps. They were 0.91 and 0.93 eV off (root mean square). Half of the valence offsets were within 0.38 eV, but 19 missed by over 1 eV, and the worst by 3.9 eV. Sorted afterwards, those with a face that is said to be made neutral by a partly filled plane, or with a warning of a field, did no better than predicting no change, and those with a gap of over 6 eV were about 1.2 eV off. The work and the dipole are unchecked. About a fifth of the library was added after this comparison: most of its magnets, ordered alloys and semimetals, every crystal of over 24 atoms, and those with Pr, Nd or a noble gas.", "properties": {"valence offset": {"bar": "missed, with a mean error in a change of 0.92 eV, against a bar of 0.35 and 1.76 for predicting no change", "least_change_taken_as_resolved": "0.95 eV"}, "conduction offset": {"bar": "missed, with a mean error in a change of 0.70 eV, against a bar of 0.35 and 1.42 for predicting no change", "least_change_taken_as_resolved": "0.95 eV"}}}, "warnings": ["Under this face, ScAlN₂'s ordered cell has planes with unlike shares of Sc and Al, where a random alloy's are alike. So its bare levels and the values belong to this ordering and ending, and needn't be the alloy's.", "ScAlN₂ is a small ordered cell, which stands for a crystal whose mixed atoms are usually disordered. Its gap and band edges may differ from a random one's by a few tenths of an eV.", "Nothing tests how far the two crystals would react in time, or whether this interface could be grown. Other faces, endings or oxygen contents can give very different values."], "substrate": {"formula": "ScAlN2", "space_group": "Pmc2_1", "lattice_lengths_A": [3.322, 5.916, 4.934], "face": "(010)", "cells_in_the_ending": 1, "outer_planes_before_relaxing": "ScN, AlN at 1.0 Å, AlN at 2.8 Å", "on_the_relaxed_bare_face": "each element's outermost atom lies at a depth of 0.0 Å for Sc, 0.0 Å for N and 0.9 Å for Al", "hse06_gap_eV": 4.21, "r2scan_rvv10_gap_without_spin_orbit_coupling_eV": 3.37, "spin_orbit_coupling_included": false, "bare_ionisation_energy_eV": 4.51, "bare_electron_affinity_eV": 0.3}, "film": {"formula": "InTaO4", "space_group": "P2/c", "lattice_lengths_A": [4.837, 5.782, 5.162], "face": "(010)", "cells_in_the_ending": 1, "outer_planes_before_relaxing": "O₂, In at 0.3 Å, Ta at 1.2 Å, O₂ at 1.6 Å", "on_the_relaxed_bare_face": "each element's outermost atom lies at a depth of 0.0 Å for O, 0.5 Å for In and 1.1 Å for Ta", "note": "The lattice lengths are the unstrained crystal's, and the bare levels the strained film's.", "hse06_gap_eV": 5.36, "r2scan_rvv10_gap_without_spin_orbit_coupling_eV": 4.31, "spin_orbit_coupling_included": true, "bare_ionisation_energy_eV": 8.05, "bare_electron_affinity_eV": 2.69}, "fit": "2 cells of InTaO₄(010) on 3 of ScAlN₂(010), with [100] along [001], in 49.2 Å² and 192 atoms; the film is strained by +2.2% and −3.7% in the plane and +0.6% along its normal", "values": {"valence_offset_eV": -2.51, "conduction_offset_eV": -1.36, "work_of_separation_J_per_m2": 2.19, "shortest_distance_across_A": 2.1, "interface_dipole_eV": 1.02, "alignment": "staggered (type II), with the lower conduction edge in InTaO₄ and the higher valence edge in ScAlN₂"}, "standard_errors": {}, "definitions": {"valence_offset_eV": "The film's valence edge less the substrate's.", "conduction_offset_eV": "The film's conduction edge less the substrate's.", "work_of_separation_J_per_m2": "The energy to part the interface into two relaxed slabs, with the film still strained.", "shortest_distance_across_A": "The shortest distance between an atom of the substrate and one of the film.", "interface_dipole_eV": "How far joining raises the film's levels against the substrate's, from where a common vacuum level puts them."}, "search": ["the learned potential PET-MAD, with D3's dispersion, relaxed 32 placings, and has a work of separation of 2.23 J/m² for this one", "ScAlN₂ ends, before relaxing and in one cell of its face, in ScN, AlN at 1.0 Å, AlN at 2.8 Å", "InTaO₄ ends, before relaxing and in one cell of its face, in O₂, In at 0.3 Å, Ta at 1.2 Å, O₂ at 1.6 Å", "ScAlN₂'s indices are on its ordered cell's axes, and its (010) is the (10-10) face of its parent wurtzite"], "other_endings": [], "bonding": "shortest distance across 2.10 Å (O–Sc, the film's atom first); contacts within 1.17 times their covalent radii and 0.7 Å of both atoms' shortest: O–Sc 10.2 per nm² at 2.10–2.64 Å, In–N 4.1 per nm² at 2.19–2.23 Å", "structure": {"cell_A": [[0.0, 4.934, 0.0], [-9.965, 0.0, 0.0], [0.0, 0.0, 60.48]], "symbols": "Sc N Al N N Al N Sc Sc N Al N N Al N Sc Sc N Al N N Al N Sc Sc N Al N N Al N Sc Sc N Al N N Al N Sc Sc N Al N N Al N Sc Sc N Al N N Al N Sc Sc N Al N N Al N Sc Sc N Al N N Al N Sc Sc N Al N N Al N Sc Sc N Al N N Al N Sc Sc N Al N N Al N Sc O O In Ta O O O O Ta In O O O O In Ta O O O O Ta In O O O O In Ta O O O O Ta In O O O O In Ta O O O O Ta In O O O O In Ta O O O O Ta In O O O O In Ta O O O O Ta In O O O O In Ta O O O O Ta In O O O O In Ta O O O O Ta In O O", "substrate_atoms": 96, "positions_from_the_learned_potential_A": [[-6.65, 4.9, 7.65], [-6.65, 2.86, 7.67], [-4.99, 2.43, 8.51], [-4.99, 0.51, 8.65], [-4.99, 2.97, 10.32], [-4.99, 4.84, 10.44], [-6.65, 0.31, 11.35], [-6.65, 2.47, 11.39], [-6.64, 0.0, 13.46], [-6.64, 2.77, 13.51], [-4.98, 2.38, 14.44], [-4.98, 0.5, 14.56], [-4.98, 2.96, 16.21], [-4.98, 4.84, 16.33], [-6.64, 0.31, 17.26], [-6.64, 2.47, 17.3], [-6.64, 0.0, 19.38], [-6.64, 2.77, 19.43], [-4.98, 2.38, 20.35], [-4.98, 0.5, 20.47], [-4.98, 2.96, 22.13], [-4.98, 4.84, 22.24], [-6.64, 0.31, 23.17], [-6.64, 2.47, 23.22], [-6.63, 0.0, 25.27], [-6.64, 2.77, 25.32], [-4.97, 2.4, 26.26], [-4.95, 0.53, 26.33], [-4.96, 3.04, 28.01], [-5.04, 4.93, 28.12], [-6.69, 0.45, 28.85], [-6.61, 2.48, 29.12], [-3.33, 4.9, 7.65], [-3.33, 2.86, 7.67], [-1.67, 2.43, 8.51], [-1.67, 0.51, 8.65], [-1.67, 2.97, 10.32], [-1.67, 4.84, 10.44], [-3.33, 0.31, 11.35], [-3.33, 2.47, 11.39], [-3.32, 0.0, 13.46], [-3.32, 2.77, 13.51], [-1.66, 2.38, 14.44], [-1.66, 0.5, 14.56], [-1.66, 2.96, 16.21], [-1.66, 4.84, 16.33], [-3.32, 0.31, 17.26], [-3.32, 2.47, 17.3], [-3.32, 0.0, 19.38], [-3.32, 2.77, 19.43], [-1.66, 2.38, 20.35], [-1.66, 0.5, 20.47], [-1.66, 2.96, 22.13], [-1.66, 4.84, 22.24], [-3.32, 0.31, 23.17], [-3.32, 2.47, 23.22], [-3.29, 0.01, 25.3], [-3.31, 2.78, 25.33], [-1.68, 2.38, 26.29], [-1.67, 0.51, 26.48], [-1.72, 2.98, 28.06], [-1.68, 4.88, 28.27], [-3.4, 0.44, 29.13], [-3.37, 2.59, 29.2], [-0.01, 4.9, 7.65], [-0.01, 2.86, 7.67], [-8.31, 2.43, 8.51], [-8.31, 0.51, 8.65], [-8.31, 2.97, 10.32], [-8.31, 4.84, 10.44], [-0.0, 0.31, 11.35], [-0.0, 2.47, 11.39], [0.0, 0.0, 13.46], [0.0, 2.77, 13.51], [-8.3, 2.38, 14.44], [-8.3, 0.5, 14.56], [-8.3, 2.96, 16.21], [-8.3, 4.84, 16.33], [0.0, 0.31, 17.26], [0.0, 2.47, 17.3], [0.0, 0.0, 19.38], [0.0, 2.77, 19.43], [-8.3, 2.38, 20.35], [-8.3, 0.5, 20.47], [-8.3, 2.96, 22.13], [-8.3, 4.84, 22.24], [0.0, 0.31, 23.17], [0.0, 2.47, 23.22], [-0.05, 4.93, 25.29], [-0.03, 2.76, 25.33], [-8.31, 2.36, 26.22], [-8.33, 0.48, 26.28], [-8.29, 2.92, 27.97], [-8.25, 4.82, 28.05], [-9.86, 0.04, 29.12], [-9.96, 2.67, 29.08], [-7.92, 1.52, 52.83], [-9.81, 3.88, 52.83], [-6.38, 0.23, 52.3], [-8.87, 2.7, 51.72], [-5.42, 1.63, 51.16], [-7.34, 3.78, 51.16], [-9.8, 3.76, 50.05], [-7.94, 1.64, 50.04], [-6.38, 2.7, 49.54], [-8.87, 0.23, 48.78], [-7.14, 3.97, 48.38], [-5.61, 1.43, 48.38], [-8.11, 1.43, 47.04], [-9.62, 3.98, 47.04], [-6.38, 0.23, 46.66], [-8.87, 2.7, 45.86], [-5.47, 1.64, 45.38], [-7.29, 3.76, 45.38], [-9.78, 3.76, 44.24], [-7.96, 1.64, 44.24], [-6.38, 2.7, 43.76], [-8.87, 0.23, 42.96], [-7.13, 3.98, 42.59], [-5.62, 1.43, 42.58], [-8.11, 1.43, 41.22], [-9.62, 3.98, 41.22], [-6.38, 0.23, 40.85], [-8.87, 2.7, 40.04], [-5.47, 1.64, 39.57], [-7.29, 3.76, 39.57], [-9.78, 3.76, 38.43], [-7.96, 1.64, 38.43], [-6.38, 2.7, 37.95], [-8.87, 0.23, 37.15], [-7.13, 3.98, 36.77], [-5.62, 1.43, 36.77], [-8.12, 1.44, 35.4], [-9.62, 3.95, 35.42], [-6.38, 0.23, 35.07], [-8.87, 2.7, 34.22], [-5.47, 1.64, 33.77], [-7.29, 3.76, 33.77], [-9.84, 3.91, 32.68], [-7.92, 1.51, 32.6], [-6.38, 2.71, 32.22], [-8.92, 0.2, 31.15], [-7.42, 3.57, 30.91], [-5.28, 1.92, 30.89], [-2.94, 1.52, 52.83], [-4.83, 3.88, 52.83], [-1.39, 0.23, 52.3], [-3.89, 2.7, 51.72], [-0.44, 1.63, 51.16], [-2.35, 3.78, 51.16], [-4.81, 3.76, 50.05], [-2.96, 1.64, 50.04], [-1.39, 2.7, 49.54], [-3.89, 0.23, 48.78], [-2.15, 3.97, 48.38], [-0.63, 1.43, 48.38], [-3.13, 1.43, 47.04], [-4.64, 3.98, 47.04], [-1.4, 0.23, 46.66], [-3.89, 2.7, 45.86], [-0.48, 1.64, 45.38], [-2.3, 3.76, 45.38], [-4.8, 3.76, 44.24], [-2.98, 1.64, 44.24], [-1.39, 2.7, 43.76], [-3.89, 0.23, 42.96], [-2.15, 3.98, 42.59], [-0.64, 1.43, 42.58], [-3.13, 1.43, 41.22], [-4.64, 3.98, 41.22], [-1.4, 0.23, 40.85], [-3.89, 2.7, 40.04], [-0.48, 1.64, 39.57], [-2.3, 3.76, 39.57], [-4.8, 3.76, 38.43], [-2.98, 1.64, 38.43], [-1.39, 2.7, 37.95], [-3.89, 0.23, 37.15], [-2.15, 3.98, 36.77], [-0.64, 1.43, 36.77], [-3.13, 1.45, 35.43], [-4.65, 3.97, 35.43], [-1.39, 0.24, 35.08], [-3.9, 2.7, 34.25], [-0.49, 1.65, 33.79], [-2.33, 3.79, 33.8], [-4.85, 3.9, 32.66], [-2.94, 1.54, 32.69], [-1.4, 2.73, 32.27], [-3.87, 0.25, 31.27], [-2.48, 3.52, 30.94], [-0.32, 1.89, 30.99]], "relaxed_positions_A": [[-6.65, 4.9, 7.65], [-6.65, 2.86, 7.67], [-4.99, 2.43, 8.51], [-4.99, 0.51, 8.65], [-4.99, 2.97, 10.32], [-4.99, 4.84, 10.44], [-6.65, 0.31, 11.35], [-6.65, 2.47, 11.39], [-6.64, 0.0, 13.46], [-6.64, 2.77, 13.51], [-4.98, 2.38, 14.44], [-4.98, 0.5, 14.56], [-4.98, 2.96, 16.21], [-4.98, 4.84, 16.33], [-6.64, 0.31, 17.26], [-6.64, 2.47, 17.3], [-6.64, 0.0, 19.38], [-6.64, 2.77, 19.43], [-4.98, 2.38, 20.35], [-4.98, 0.5, 20.47], [-4.98, 2.96, 22.13], [-4.98, 4.84, 22.24], [-6.64, 0.31, 23.17], [-6.64, 2.47, 23.22], [-6.63, 0.0, 25.27], [-6.63, 2.78, 25.32], [-4.97, 2.4, 26.26], [-4.95, 0.52, 26.34], [-4.95, 3.03, 28.02], [-5.04, 4.91, 28.13], [-6.68, 0.43, 28.89], [-6.61, 2.46, 29.11], [-3.33, 4.9, 7.65], [-3.33, 2.86, 7.67], [-1.67, 2.43, 8.51], [-1.67, 0.51, 8.65], [-1.67, 2.97, 10.32], [-1.67, 4.84, 10.44], [-3.33, 0.31, 11.35], [-3.33, 2.47, 11.39], [-3.32, 0.0, 13.46], [-3.32, 2.77, 13.51], [-1.66, 2.38, 14.44], [-1.66, 0.5, 14.56], [-1.66, 2.96, 16.21], [-1.66, 4.84, 16.33], [-3.32, 0.31, 17.26], [-3.32, 2.47, 17.3], [-3.32, 0.0, 19.38], [-3.32, 2.77, 19.43], [-1.66, 2.38, 20.35], [-1.66, 0.5, 20.47], [-1.66, 2.96, 22.13], [-1.66, 4.84, 22.24], [-3.32, 0.31, 23.17], [-3.32, 2.47, 23.22], [-3.29, 0.01, 25.3], [-3.3, 2.79, 25.33], [-1.67, 2.38, 26.29], [-1.66, 0.5, 26.48], [-1.71, 2.96, 28.07], [-1.67, 4.86, 28.27], [-3.39, 0.43, 29.14], [-3.37, 2.59, 29.2], [-0.01, 4.9, 7.65], [-0.01, 2.86, 7.67], [-8.31, 2.43, 8.51], [-8.31, 0.51, 8.65], [-8.31, 2.97, 10.32], [-8.31, 4.84, 10.44], [-0.0, 0.31, 11.35], [-0.0, 2.47, 11.39], [0.0, 0.0, 13.46], [0.0, 2.77, 13.51], [-8.3, 2.38, 14.44], [-8.3, 0.5, 14.56], [-8.3, 2.96, 16.21], [-8.3, 4.84, 16.33], [0.0, 0.31, 17.26], [0.0, 2.47, 17.3], [0.0, 0.0, 19.38], [0.0, 2.77, 19.43], [-8.3, 2.38, 20.35], [-8.3, 0.5, 20.47], [-8.3, 2.96, 22.13], [-8.3, 4.84, 22.24], [0.0, 0.31, 23.17], [0.0, 2.47, 23.22], [-0.04, 4.93, 25.29], [-0.03, 2.77, 25.34], [-8.3, 2.35, 26.22], [-8.33, 0.47, 26.29], [-8.29, 2.91, 27.98], [-8.24, 4.81, 28.06], [-9.85, 0.07, 29.12], [-9.95, 2.62, 29.08], [-7.92, 1.52, 52.86], [-9.82, 3.89, 52.86], [-6.38, 0.24, 52.32], [-8.87, 2.7, 51.75], [-5.42, 1.63, 51.18], [-7.34, 3.78, 51.18], [-9.8, 3.76, 50.07], [-7.95, 1.65, 50.07], [-6.38, 2.7, 49.56], [-8.87, 0.24, 48.81], [-7.14, 3.98, 48.4], [-5.62, 1.43, 48.4], [-8.11, 1.43, 47.06], [-9.63, 3.98, 47.07], [-6.38, 0.24, 46.69], [-8.87, 2.7, 45.89], [-5.47, 1.64, 45.41], [-7.29, 3.76, 45.41], [-9.78, 3.76, 44.27], [-7.96, 1.65, 44.27], [-6.38, 2.7, 43.79], [-8.87, 0.24, 42.99], [-7.14, 3.98, 42.61], [-5.62, 1.43, 42.61], [-8.11, 1.43, 41.25], [-9.63, 3.98, 41.25], [-6.38, 0.24, 40.87], [-8.87, 2.7, 40.07], [-5.47, 1.64, 39.59], [-7.29, 3.76, 39.59], [-9.78, 3.76, 38.46], [-7.96, 1.65, 38.45], [-6.38, 2.7, 37.97], [-8.87, 0.24, 37.17], [-7.14, 3.98, 36.8], [-5.62, 1.43, 36.79], [-8.11, 1.44, 35.44], [-9.62, 3.95, 35.45], [-6.39, 0.23, 35.06], [-8.87, 2.7, 34.25], [-5.46, 1.64, 33.79], [-7.29, 3.76, 33.78], [-9.84, 3.91, 32.71], [-7.91, 1.49, 32.64], [-6.39, 2.7, 32.23], [-8.92, 0.19, 31.15], [-7.46, 3.52, 30.92], [-5.28, 1.92, 30.9], [-2.94, 1.52, 52.86], [-4.84, 3.89, 52.86], [-1.4, 0.24, 52.32], [-3.89, 2.7, 51.75], [-0.44, 1.63, 51.18], [-2.36, 3.78, 51.18], [-4.82, 3.76, 50.07], [-2.96, 1.65, 50.07], [-1.4, 2.7, 49.56], [-3.89, 0.24, 48.81], [-2.16, 3.98, 48.4], [-0.63, 1.43, 48.4], [-3.13, 1.43, 47.06], [-4.65, 3.98, 47.07], [-1.4, 0.24, 46.69], [-3.89, 2.7, 45.89], [-0.49, 1.64, 45.41], [-2.31, 3.76, 45.41], [-4.8, 3.76, 44.27], [-2.98, 1.65, 44.27], [-1.4, 2.7, 43.79], [-3.89, 0.24, 42.99], [-2.15, 3.98, 42.61], [-0.64, 1.43, 42.61], [-3.13, 1.43, 41.25], [-4.65, 3.98, 41.25], [-1.4, 0.24, 40.87], [-3.89, 2.7, 40.07], [-0.49, 1.64, 39.59], [-2.31, 3.76, 39.59], [-4.8, 3.76, 38.46], [-2.98, 1.65, 38.45], [-1.4, 2.7, 37.97], [-3.89, 0.24, 37.17], [-2.15, 3.98, 36.8], [-0.64, 1.43, 36.79], [-3.13, 1.46, 35.46], [-4.66, 3.96, 35.46], [-1.39, 0.24, 35.08], [-3.9, 2.7, 34.27], [-0.49, 1.65, 33.81], [-2.34, 3.79, 33.81], [-4.86, 3.9, 32.68], [-2.94, 1.54, 32.71], [-1.41, 2.73, 32.28], [-3.87, 0.25, 31.27], [-2.47, 3.53, 30.96], [-0.32, 1.89, 31.03]], "largest_force_eV_per_A": 0.053}, "run_times": ["structure search with the learned potential PET-MAD and D3 (192 atoms): 362 s on 16 vCPUs (AMD EPYC).", "r²SCAN+rVV10 potentials and edges of a bulk crystal in our DFT code, 2 runs (8 to 12 atoms): 4 to 5 s each on 16 vCPUs (AMD EPYC).", "HSE06 band edges of a bulk crystal in our DFT code, 2 runs (8 to 12 atoms): 5 to 8 s each on 16 vCPUs (AMD EPYC).", "r²SCAN+rVV10 relaxation of a slab in our DFT code, 3 runs (96 to 192 atoms): 82 to 763 s each on 16 vCPUs (Intel Xeon).", "r²SCAN+rVV10 single point of a slab in our DFT code, 3 runs (96 to 192 atoms): 37 to 146 s each on 16 vCPUs (Intel Xeon)."]}